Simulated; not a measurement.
{"formula": "Fr2ReBr6", "space_group": "Fm-3m", "property": "relaxed structure and formation energy", "method": {"name": "r²SCAN+rVV10", "program": "dft", "known_error": "On compounds with a large volume per atom in our tests, it missed measured formation enthalpies by 0.06 eV per atom and volumes by 1.7% on average."}, "notes": ["A learned potential took the relaxation's first steps, and DFT finished it. No distortion of lower symmetry was looked for, except any that an order of spins or orbitals brings, so the crystal may be unstable against one.", "The values with spin–orbit coupling rest on a further run, with no atom moved and the spins started along c. All the others leave it out.", "The hull is built from a list of measured and predicted phases of these elements, in the same method. Most of those were relaxed by a learned potential and then loosely by DFT, which in a few left the potential's cell as it was.", "The formation energy is relative to bcc Fr (a calculated form, as the solid has never been made), hcp Re and solid Br₂.", "Our list of phases has no other structure of this formula, so none was compared.", "Nearly all the compounds of Fr from which the hull is built are copies of like elements' compounds, so a missing competing phase is likelier than usual.", "Francium has no stable isotope, so this crystal is radioactive.", "Its gap is called direct or indirect in the zone of the magnetic cell, which is twice as large as the crystal's primitive cell and folds its bands.", "Without a U, the gap in r²SCAN+rVV10 of a compound with moments on an open d shell can be several times too narrow.", "The magnetic orders were compared without spin–orbit coupling, which is strong on Re, and can change which is lowest.", "r²SCAN+rVV10 can choose the wrong magnetic order, or give one to a crystal that really has none."], "structure": {"cell": {"a": 10.766}, "sites": [["Fr", "8c", 0.25, 0.25, 0.25], ["Re", "4a", 0, 0, 0], ["Br", "24e", 0.2346, 0, 0]], "relaxed_in": "r²SCAN+rVV10", "before_relaxation": {"source": "a guess, made by putting other elements into another crystal's structure, with its cell estimated from like compounds, by learned potentials and a fit to DFT's volumes", "space_group": "Fm-3m", "cell": {"a": 10.739}, "sites": [["Fr", "8c", 0.25, 0.25, 0.25], ["Re", "4a", 0, 0, 0], ["Br", "24e", 0.2364, 0, 0]]}}, "values": {"formation_energy_eV_per_atom": -1.248, "energy_above_hull_meV_per_atom": 0, "band_gap_eV": 1.77, "gap_is_direct": false, "least_direct_gap_eV": 1.89, "density_g_per_cm3": 5.92, "volume_Å3_per_atom": 34.66, "magnetic_order": "antiferromagnetic", "kind_of_order_is_decided_in_this_method": true, "net_moment_μB_per_formula_unit": 0.0, "formation_energy_with_spin_orbit_eV_per_atom": -1.238, "band_gap_with_spin_orbit_eV": 1.7, "dimensions_of_bonding": 3, "is_polar": false, "nearest_neighbours_Å": {"Re–Br": 2.53, "Fr–Br": 3.81}, "neighbours": {"Fr": "12 Br at 3.81 Å [FrBr₁₂ cuboctahedron]", "Re": "6 Br at 2.53 Å [ReBr₆ octahedron]", "Br": "1 Re at 2.53 Å and 4 Fr at 3.81 Å"}, "lowest_mixture_of_other_formulas": [{"formula": "FrReBr6", "space_group": "C2/c", "share_of_atoms": 0.444, "formation_energy_eV_per_atom": -0.822, "structure_is_by_analogy": true}, {"formula": "FrReBr4", "space_group": "Pbca", "share_of_atoms": 0.333, "formation_energy_eV_per_atom": -0.982, "structure_is_by_analogy": true}, {"formula": "FrBr", "space_group": "Pm-3m", "share_of_atoms": 0.222, "formation_energy_eV_per_atom": -1.992, "structure_is_by_analogy": true}], "energy_above_that_mixture_meV_per_atom": -112}, "notes_on_the_results": {"notes": ["The relaxed crystal is itself among the listed phases, one built by analogy with a form of K₂ReBr₆."]}, "run_times": {"relaxation_and_ground_state": ["The learned potential PET-MAD, first guess at the structure, which DFT may not use (9 atoms): 18 s on 4 vCPUs (AMD EPYC).", "r²SCAN+rVV10 single point, 8 runs: from 12 s (9 atoms, 3×3×3 k-mesh, light settings) to 47 s (9 atoms, 128 k-points, spin-polarised) on 4 vCPUs (Intel Xeon), summing to 4.2 min.", "r²SCAN+rVV10 single point (18 atoms, 64 k-points, spin-polarised): 36 s on 16 vCPUs (Intel Xeon).", "r²SCAN+rVV10 relaxation (9 atoms, 3×3×3 k-mesh, spin-polarised, 4 steps): 91 s on 4 vCPUs (Intel Xeon).", "r²SCAN+rVV10 single point with band energies, 3 runs (18 atoms, spin-polarised): from 21 s (64 k-points, bands at 29 k-points) to 60 s (64 k-points, bands at 13 k-points) on 16 vCPUs, summing to 1.8 min.", "r²SCAN+rVV10+SOC single point with band energies (18 atoms, 18 k-points, bands at 10 k-points): 88 s on 16 vCPUs (AMD EPYC).", "Together these used 87 vCPU-minutes."]}}